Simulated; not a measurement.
{"series": "Wet etching of Si(NH₂)₂(OH)–NHSiH₃ by water", "what_changes": "the number of explicit waters", "about": "These values are gathered from the members' own records, and the series may have further members that aren't given here. A pair of members is compared in the methods that have both. The methods disagree on it if two put it in opposite orders, each by more than any stated margin, and it's otherwise too close to tell if one is within that margin. Signs are counted likewise. A percentage is null where the mean size is within the margin. Agreement between methods doesn't show that they're right.", "quantities": [{"quantity": "the free-energy barrier at 25 °C, in kJ/mol, as the largest rise from the separate reactants, their complex or an intermediate", "methods_and_checks": ["Each cluster is a free molecule, whose name gives the bond that breaks after a dash, or as atoms 1 and 2 of its SMILES, and one step's rate isn't a film's etch rate. The functionals' values are def2-TZVPD single points by PySCF 2.15.1, in SMD water unless another continuum is named, on B3LYP-D4's structures, which a learned potential proposed, and with B3LYP-D4's vibrations. Any CCSD(T) is Psi4 1.11's DLPNO, with MP2's correction to the basis limit and ωB97M-V's solvation. The separate reactants are the cluster alone, and the etchant with its waters, each at 1 mol/L but for water, which is pure. Every method's barrier is along the path whose top is the lowest found by ωB97M-V, though it may start from a minimum beside that path, and every method's highest free energy is on that same path, which needn't be the lowest by the other methods. These calculations missed their check against measurements. ωB97M-V's barriers are 13 kJ/mol (17%) off on average for molecules in water, and order 49 of 53 clearly different pairs rightly, but its differences are about as far off as the measured ones are large. Against films' etch rates it's 27 kJ/mol (30%) off for Si, Ge and their compounds, and 44 (54%) too low for metals' oxides. It orders only 24 of 35 clear pairs of films rightly, and wrongly makes nitride faster than silica in dilute HF, and Ge slower than Si in H₂O₂."]}, {"quantity": "the path's highest free energy above the separate reactants at 25 °C, in kJ/mol", "methods_and_checks": ["Each cluster is a free molecule, whose name gives the bond that breaks after a dash, or as atoms 1 and 2 of its SMILES, and one step's rate isn't a film's etch rate. The functionals' values are def2-TZVPD single points by PySCF 2.15.1, in SMD water unless another continuum is named, on B3LYP-D4's structures, which a learned potential proposed, and with B3LYP-D4's vibrations. Any CCSD(T) is Psi4 1.11's DLPNO, with MP2's correction to the basis limit and ωB97M-V's solvation. The separate reactants are the cluster alone, and the etchant with its waters, each at 1 mol/L but for water, which is pure. Every method's barrier is along the path whose top is the lowest found by ωB97M-V, though it may start from a minimum beside that path, and every method's highest free energy is on that same path, which needn't be the lowest by the other methods. These calculations missed their check against measurements. ωB97M-V's barriers are 13 kJ/mol (17%) off on average for molecules in water, and order 49 of 53 clearly different pairs rightly, but its differences are about as far off as the measured ones are large. Against films' etch rates it's 27 kJ/mol (30%) off for Si, Ge and their compounds, and 44 (54%) too low for metals' oxides. It orders only 24 of 35 clear pairs of films rightly, and wrongly makes nitride faster than silica in dilute HF, and Ge slower than Si in H₂O₂."], "members": [{"member": "no further water molecules", "ωB97M-V": 95.1, "PBE0-D3(BJ)": 90.8, "r²SCAN-D4": 86.2, "LC-ωPBE-D3(BJ)": 94.0, "CCSD(T)": 103.0, "ωB97M-V in C-PCM": 107.3}, {"member": "1 further water molecule", "ωB97M-V": 74.0, "PBE0-D3(BJ)": 66.8, "r²SCAN-D4": 56.5, "LC-ωPBE-D3(BJ)": 70.8, "CCSD(T)": 82.9, "ωB97M-V in C-PCM": 80.7}, {"member": "2 further water molecules", "ωB97M-V": 64.6, "PBE0-D3(BJ)": 54.9, "r²SCAN-D4": 44.2, "LC-ωPBE-D3(BJ)": 58.2, "CCSD(T)": 74.3, "ωB97M-V in C-PCM": 70.7}, {"member": "3 further water molecules", "ωB97M-V": 58.7, "PBE0-D3(BJ)": 59.3, "r²SCAN-D4": 52.8, "LC-ωPBE-D3(BJ)": 58.1, "CCSD(T)": 64.8, "ωB97M-V in C-PCM": 70.3}, {"member": "4 further water molecules", "ωB97M-V": 58.3, "PBE0-D3(BJ)": 54.5, "ωB97M-V in C-PCM": 71.6}, {"member": "6 further water molecules", "ωB97M-V": 50.6, "PBE0-D3(BJ)": 43.9, "r²SCAN-D4": 36.5, "LC-ωPBE-D3(BJ)": 45.6, "ωB97M-V in C-PCM": 57.7}]}]}